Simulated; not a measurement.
{"formula": "Cs2LiYAt6", "space_group": "Fm-3m", "property": "Bader charges", "method": {"name": "r²SCAN+rVV10, with Bader's analysis of the density", "program": "our DFT code", "known_error": "In our tests on over 100 crystals, our DFT code's and VASP's mean charges of an element differed by 0.01 e in the median, and by about 0.3 e at most, in perchlorates, where our DFT code's match a calculation with all the electrons."}, "notes": ["A Bader charge is not an oxidation state: in a salt it's usually smaller, and in an alloy it also counts how the atoms share the space.", "Our own script averages the atoms' charges, and gives any maximum of the density on a bond between two like atoms of a non-metal or metalloid to those atoms.", "The values leave out spin–orbit coupling.", "The remaining notes are on the crystal's structure and ground state.", "Nearly all the compounds of At from which the hull is built are copies of like elements' compounds, so a missing competing phase is likelier than usual.", "Spin–orbit coupling, left out unless a result names it, is strong in At. In our r²SCAN tests it raised four astatides' formation energies by 0.2 eV per At atom, lowered KAtF₄'s by as much, and narrowed the astatides' gaps by up to 0.9 eV.", "The gap in r²SCAN+rVV10 is typically 20 to 30% too narrow, by our tests.", "With spin–orbit coupling a gap in r²SCAN+rVV10 is usually too narrow, so it needn't be nearer the real one than the gap without."], "values": {"mean_charges_e": {"Cs": 0.84, "Li": 0.9, "Y": 1.89, "At": -0.75}, "mean_basin_volumes_Å3": {"Cs": 43.8, "Li": 4.2, "Y": 16.4, "At": 57.5}}, "structure": {"cell": {"a": 12.193}, "sites": [["Cs", "8c", 0.25, 0.25, 0.25], ["Li", "4a", 0, 0, 0], ["Y", "4b", 0.5, 0.5, 0.5], ["At", "24e", 0.2469, 0, 0]], "relaxed_in": "r²SCAN+rVV10", "starting_structure": "a guess, made by putting other elements into another crystal's structure, with its cell estimated from like compounds, by learned potentials and a fit to DFT's volumes"}, "ground_state": {"method": "r²SCAN+rVV10", "program": "our DFT code", "energy_above_hull_meV_per_atom": 13, "magnetic_order": "none"}, "run_times": {"this_property": ["Our DFT code, r²SCAN+rVV10 single point with Bader charges (10 atoms, 5×5×5 k-mesh): 41 s on 4 vCPUs (Intel Xeon)."]}}